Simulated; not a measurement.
{"series": "Wet etching by OH⁻ with N(CH₃)₄⁺, with 3 further water molecules: Si(SiH₃)–SiH₃, with H or OH on the centre", "what_changes": "the number of OH groups on the centre", "about": "These values are gathered from the members' own records, and the series may have further members that aren't given here. A pair of members is compared in the methods that have both. The methods disagree on it if two put it in opposite orders, each by more than any stated margin, and it's otherwise too close to tell if one is within that margin. Signs are counted likewise. A percentage is null where the mean size is within the margin. Agreement between methods doesn't show that they're right.", "quantities": [{"quantity": "the free-energy barrier at 25 °C, in kJ/mol, as the largest rise from the separate reactants, their complex or an intermediate", "methods_and_checks": ["Each cluster is a free molecule, whose name gives the bond that breaks after a dash, or as atoms 1 and 2 of its SMILES, and one step's rate isn't a film's etch rate. The functionals' values are def2-TZVPD single points by PySCF 2.15.1, in SMD water unless another continuum is named, on B3LYP-D4's structures, which a learned potential proposed, and with B3LYP-D4's vibrations. Any CCSD(T) is Psi4 1.11's DLPNO, with MP2's correction to the basis limit and ωB97M-V's solvation. The separate reactants are the cluster alone, and the etchant with its waters, each at 1 mol/L but for water, which is pure. Every method's barrier is along the path whose top is the lowest found by ωB97M-V, though it may start from a minimum beside that path, and every method's highest free energy is on that same path, which needn't be the lowest by the other methods. These calculations missed their check against measurements. ωB97M-V's barriers are 13 kJ/mol (17%) off on average for molecules in water, and order 49 of 53 clearly different pairs rightly, but its differences are about as far off as the measured ones are large. Against films' etch rates it's 27 kJ/mol (30%) off for Si, Ge and their compounds, and 44 (54%) too low for metals' oxides. It orders only 24 of 35 clear pairs of films rightly, and wrongly makes nitride faster than silica in dilute HF, and Ge slower than Si in H₂O₂.", "Water's own path also runs in such a bath, so a barrier above water's doesn't mean that this etchant slows the step.", "The etchant's parts start together, and the cost of bringing them together from a dilute bath is left out."], "members": [{"member": "SiH₂(SiH₃)–SiH₃", "note": "Associative. Its zero leaves out the coming together of C₄H₁₂N⁺ and OH⁻ from a dilute bath, whose free energy is +6 kJ/mol by ωB97M-V at 1 mol/L, from three waters round each.", "ωB97M-V": 45.8, "PBE0-D3(BJ)": 59.7, "r²SCAN-D4": 59.7, "LC-ωPBE-D3(BJ)": 69.4, "ωB97M-V in C-PCM": 40.2}, {"member": "SiH(SiH₃)(OH)–SiH₃", "note": "Associative. Its zero leaves out the coming together of C₄H₁₂N⁺ and OH⁻ from a dilute bath, whose free energy is +6 kJ/mol by ωB97M-V at 1 mol/L, from three waters round each.", "ωB97M-V": 53.0, "PBE0-D3(BJ)": 57.9, "r²SCAN-D4": 55.4, "LC-ωPBE-D3(BJ)": 53.1, "ωB97M-V in C-PCM": 54.4}, {"member": "Si(SiH₃)(OH)₂–SiH₃", "note": "Associative. Its zero leaves out the coming together of C₄H₁₂N⁺ and OH⁻ from a dilute bath, whose free energy is +6 kJ/mol by ωB97M-V at 1 mol/L, from three waters round each.", "ωB97M-V": 52.8, "PBE0-D3(BJ)": 59.9, "r²SCAN-D4": 57.8, "LC-ωPBE-D3(BJ)": 56.8, "ωB97M-V in C-PCM": 52.0}], "agreement": {"margin": 4.0, "all methods": {"on_each_member's_sign": {"agree": 3, "disagree": 0}, "on_each_pair's_order": {"agree": 0, "disagree": 2, "too_close_to_tell": 1}}, "PBE0-D3(BJ) against ωB97M-V": {"on_each_member's_sign": {"agree": 3, "disagree": 0}, "on_each_pair's_order": {"agree": 0, "disagree": 0, "too_close_to_tell": 3}, "mean_difference": 8.63, "mean_absolute_difference_as_percent_of_the_mean_size": 17.1, "mean_absolute_difference_in_changes_between_members_as_percent_of_their_mean_size": 125.0}, "r²SCAN-D4 against ωB97M-V": {"on_each_member's_sign": {"agree": 3, "disagree": 0}, "on_each_pair's_order": {"agree": 0, "disagree": 1, "too_close_to_tell": 2}, "mean_difference": 7.1, "mean_absolute_difference_as_percent_of_the_mean_size": 14.1, "mean_absolute_difference_in_changes_between_members_as_percent_of_their_mean_size": 159.7}, "LC-ωPBE-D3(BJ) against ωB97M-V": {"on_each_member's_sign": {"agree": 3, "disagree": 0}, "on_each_pair's_order": {"agree": 0, "disagree": 2, "too_close_to_tell": 1}, "mean_difference": 9.23, "mean_absolute_difference_as_percent_of_the_mean_size": 18.3, "mean_absolute_difference_in_changes_between_members_as_percent_of_their_mean_size": 326.4}, "ωB97M-V in C-PCM against ωB97M-V": {"on_each_member's_sign": {"agree": 3, "disagree": 0}, "on_each_pair's_order": {"agree": 2, "disagree": 0, "too_close_to_tell": 1}, "mean_difference": -1.67, "mean_absolute_difference_as_percent_of_the_mean_size": 5.1, "mean_absolute_difference_in_changes_between_members_as_percent_of_their_mean_size": 97.2}}}, {"quantity": "the path's highest free energy above the separate reactants at 25 °C, in kJ/mol", "methods_and_checks": ["Each cluster is a free molecule, whose name gives the bond that breaks after a dash, or as atoms 1 and 2 of its SMILES, and one step's rate isn't a film's etch rate. The functionals' values are def2-TZVPD single points by PySCF 2.15.1, in SMD water unless another continuum is named, on B3LYP-D4's structures, which a learned potential proposed, and with B3LYP-D4's vibrations. Any CCSD(T) is Psi4 1.11's DLPNO, with MP2's correction to the basis limit and ωB97M-V's solvation. The separate reactants are the cluster alone, and the etchant with its waters, each at 1 mol/L but for water, which is pure. Every method's barrier is along the path whose top is the lowest found by ωB97M-V, though it may start from a minimum beside that path, and every method's highest free energy is on that same path, which needn't be the lowest by the other methods. These calculations missed their check against measurements. ωB97M-V's barriers are 13 kJ/mol (17%) off on average for molecules in water, and order 49 of 53 clearly different pairs rightly, but its differences are about as far off as the measured ones are large. Against films' etch rates it's 27 kJ/mol (30%) off for Si, Ge and their compounds, and 44 (54%) too low for metals' oxides. It orders only 24 of 35 clear pairs of films rightly, and wrongly makes nitride faster than silica in dilute HF, and Ge slower than Si in H₂O₂.", "Water's own path also runs in such a bath, so a barrier above water's doesn't mean that this etchant slows the step.", "The etchant's parts start together, and the cost of bringing them together from a dilute bath is left out."], "members": [{"member": "SiH₂(SiH₃)–SiH₃", "ωB97M-V": 45.8, "PBE0-D3(BJ)": 59.7, "r²SCAN-D4": 59.7, "LC-ωPBE-D3(BJ)": 69.4, "ωB97M-V in C-PCM": 40.2}, {"member": "SiH(SiH₃)(OH)–SiH₃", "PBE0-D3(BJ)": 35.4, "r²SCAN-D4": 32.0, "LC-ωPBE-D3(BJ)": 34.7, "ωB97M-V in C-PCM": 29.7}, {"member": "Si(SiH₃)(OH)₂–SiH₃", "ωB97M-V": 26.5, "PBE0-D3(BJ)": 31.8, "r²SCAN-D4": 27.1, "LC-ωPBE-D3(BJ)": 33.7, "ωB97M-V in C-PCM": 16.7}]}]}